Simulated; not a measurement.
{"step": "MoI3* → MoI2* + I*", "face": "Mo(111)", "method": "r²SCAN+rVV10 single points in two plane-wave PAW programs, our DFT code and VASP 6.6.1 (at 600 eV, mostly on its GW or hard potentials, with real-space projectors and from a rough start in RPBE), on a saddle and the minima on its two sides, as rev-vdW-DF2 made them from a learned potential's path. They share the slab of 84 atoms, the k-mesh and the smearing. Both values are without spin, so that they can be compared. rev-vdW-DF2 found no moment at the saddle, though r²SCAN may have a lower, magnetic state. The minima needn't be the lowest states of the reactants and products, and a star marks what is adsorbed. This tests the programs, and says nothing of the functional's own error.", "bonded": {"before": "Mo to 7 Mo; I to 3 Mo (×3)", "top": "Mo to 7 Mo; I to 3 Mo (×3)", "after": "Mo to 7 Mo; I to 4 Mo; I to 3 Mo (×2)"}, "top_above_the_minimum_before_it_eV": {"our DFT code": 0.385, "VASP": 0.383, "difference": "0.002 eV, 0.5% of their mean size"}, "top_above_the_minimum_after_it_eV": {"our DFT code": 0.033, "VASP": 0.031, "difference": "0.002 eV, of values near zero"}, "run_times": ["r²SCAN+rVV10 single point on a slab in our DFT code, with a search for lower electronic states, 3 runs (88 atoms): 366 to 508 s each on 16 vCPUs (AMD EPYC, Intel Xeon)."]}